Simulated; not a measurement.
{"material": "amorphous Si₉₂Mg₈ oxide", "family": "silicate, aluminate and oxynitride glasses", "design": {"Al": 0, "Mg": 8, "Sr": 0, "La": 0, "Y": 0, "Sc": 0, "Ta": 0, "Ti": 0, "nitrogen": 0}, "nominal_atomic_percent": {"Si": 31.51, "Mg": 2.74, "O": 65.75}, "method": "One small cell of this glass, which a learned potential quenched from the melt. r²SCAN in the DFT code relaxed the atoms without spin, in a cell whose volume the potential had set, and HSE06 was run on the result. A gap lies between a cell's highest filled and lowest empty levels at Γ, so tail and defect states count. The formation energy is from the elements' crystals and O₂ and N₂ molecules, with no correction. The quench is many orders of magnitude faster than any real melt's, and the glass has no hydrogen or pores, so a deposited film may be denser or lighter. This composition may crystallise or unmix when it is really melted.", "check_against_measurements": "None of these values has been checked against measurements.", "atoms_in_the_cell": {"Mg": 3, "O": 53, "Si": 25}, "shows_crystalline_order": false, "formation_energy_ev_per_atom": -2.902, "r2scan_gap_ev": 4.602, "hse06_gap_ev": 5.697, "relaxation": {"converged": true, "steps": 5, "energy_change_ev": -0.082, "largest_force_left_ev_per_angstrom": 0.046}, "structure_from_the_learned_potential": {"cubic_cell_side_angstrom": 10.626, "positions_angstrom": {"Mg": [[0.015, 7.487, 9.364], [6.09, 3.168, 9.039], [6.026, 5.669, 7.396]], "O": [[10.01, 7.943, 7.31], [7.922, 9.157, 8.631], [4.877, 4.714, 8.752], [4.176, 9.956, 10.05], [1.717, 3.861, 5.169], [3.569, 8.462, 8.063], [10.396, 0.488, 9.151], [3.064, 1.585, 5.439], [8.822, 2.004, 7.572], [10.418, 4.493, 3.551], [1.754, 0.463, 3.403], [4.422, 1.572, 0.534], [0.592, 4.274, 1.033], [2.378, 0.975, 9.45], [2.13, 2.253, 1.533], [7.826, 9.912, 0.705], [9.137, 7.811, 10.44], [6.588, 5.53, 5.199], [2.408, 4.092, 9.777], [7.358, 4.154, 7.72], [8.457, 9.556, 5.93], [4.545, 3.775, 5.154], [10.431, 2.088, 2.47], [8.322, 2.09, 10.105], [3.061, 3.456, 7.326], [8.202, 7.556, 4.26], [4.114, 3.922, 1.687], [3.77, 7.46, 10.536], [5.625, 5.98, 1.296], [5.728, 8.06, 4.541], [7.176, 3.013, 5.431], [8.879, 9.991, 3.229], [0.812, 0.118, 0.912], [2.628, 5.991, 8.014], [7.348, 7.371, 6.736], [9.643, 3.799, 5.979], [4.606, 6.654, 6.468], [6.469, 3.528, 0.539], [0.181, 6.024, 5.627], [4.002, 9.939, 4.148], [4.125, 1.697, 3.107], [1.617, 9.078, 9.703], [10.556, 8.547, 4.796], [0.007, 3.047, 9.352], [4.774, 8.311, 2.099], [8.752, 3.815, 1.577], [5.004, 1.607, 8.686], [7.643, 1.488, 1.982], [6.377, 7.971, 10.467], [0.297, 5.671, 9.417], [6.351, 10.14, 2.988], [1.976, 7.774, 6.248], [6.265, 4.06, 3.107]], "Si": [[8.421, 8.554, 7.226], [0.798, 4.324, 10.035], [5.202, 9.115, 3.432], [7.701, 10.512, 2.197], [3.708, 2.375, 1.702], [10.252, 3.704, 2.17], [3.231, 0.729, 4.068], [0.2, 4.498, 5.117], [4.026, 0.928, 9.719], [6.106, 4.02, 4.713], [5.631, 4.433, 1.669], [3.285, 8.706, 9.606], [7.843, 2.671, 0.927], [7.845, 8.679, 10.249], [1.134, 0.06, 9.942], [9.021, 8.973, 4.479], [5.169, 7.444, 0.78], [3.113, 3.192, 5.752], [6.885, 7.134, 5.136], [9.56, 1.909, 9.021], [8.255, 3.274, 6.674], [1.082, 1.175, 2.114], [0.418, 7.557, 5.988], [3.281, 4.572, 8.496], [3.265, 7.187, 7.101]]}}, "structure_relaxed_by_dft": {"cubic_cell_side_angstrom": 10.626, "positions_angstrom": {"Mg": [[0.034, 7.477, 9.394], [6.063, 3.196, 9.024], [5.993, 5.683, 7.414]], "O": [[9.975, 7.925, 7.308], [7.888, 9.155, 8.623], [4.857, 4.747, 8.781], [4.23, 9.955, 9.988], [1.717, 3.853, 5.173], [3.606, 8.424, 8.039], [10.403, 0.474, 9.152], [3.073, 1.584, 5.44], [8.824, 2.027, 7.596], [10.386, 4.47, 3.568], [1.757, 0.476, 3.402], [4.471, 1.543, 0.531], [0.637, 4.319, 1.066], [2.399, 0.978, 9.489], [2.157, 2.22, 1.498], [7.764, 9.911, 0.718], [9.178, 7.884, 10.451], [6.588, 5.538, 5.195], [2.399, 4.088, 9.768], [7.343, 4.175, 7.721], [8.435, 9.552, 5.921], [4.558, 3.765, 5.143], [10.456, 2.091, 2.439], [8.321, 2.041, 10.121], [3.087, 3.476, 7.319], [8.169, 7.571, 4.253], [4.129, 3.901, 1.66], [3.784, 7.475, 10.523], [5.611, 5.979, 1.29], [5.688, 8.05, 4.546], [7.195, 3.03, 5.431], [8.877, 9.982, 3.216], [0.804, 0.106, 0.909], [2.59, 5.994, 8.024], [7.305, 7.379, 6.738], [9.654, 3.822, 6.022], [4.552, 6.581, 6.45], [6.491, 3.524, 0.541], [0.184, 6.027, 5.606], [3.971, 9.923, 4.149], [4.126, 1.681, 3.102], [1.641, 9.075, 9.684], [10.54, 8.547, 4.782], [10.625, 3.036, 9.437], [4.818, 8.329, 2.084], [8.787, 3.81, 1.546], [4.993, 1.643, 8.665], [7.646, 1.493, 2.008], [6.411, 7.925, 10.463], [0.256, 5.657, 9.427], [6.345, 10.153, 3.04], [1.949, 7.785, 6.265], [6.286, 4.078, 3.102]], "Si": [[8.394, 8.56, 7.221], [0.801, 4.34, 10.059], [5.188, 9.116, 3.445], [7.677, 10.513, 2.209], [3.73, 2.345, 1.684], [10.279, 3.705, 2.165], [3.229, 0.733, 4.069], [0.203, 4.493, 5.122], [4.055, 0.932, 9.702], [6.111, 4.027, 4.711], [5.639, 4.432, 1.659], [3.315, 8.711, 9.571], [7.861, 2.66, 0.927], [7.853, 8.689, 10.252], [1.151, 0.057, 9.944], [9.004, 8.971, 4.473], [5.173, 7.451, 0.769], [3.118, 3.192, 5.753], [6.861, 7.138, 5.132], [9.568, 1.903, 9.043], [8.26, 3.3, 6.695], [1.101, 1.168, 2.095], [0.391, 7.56, 5.982], [3.268, 4.588, 8.5], [3.238, 7.158, 7.089]]}}, "run_times": ["a learned potential's quench at 7 K/ps in LAMMPS, 4 melts to a run, 4 runs (400 atoms): 4,184 to 5,241 s each on 4 vCPUs (AMD EPYC).", "a learned potential's quench of 6 small cells in LAMMPS (79 atoms): 211 s on 4 vCPUs (AMD EPYC).", "r²SCAN relaxation, 6 runs (79 to 81 atoms): 16 to 62 s each on 16 vCPUs (AMD EPYC).", "r²SCAN single point, 6 runs (79 to 81 atoms): 5 to 10 s each on 16 vCPUs (AMD EPYC, Intel Xeon).", "HSE06 single point, 6 runs (79 to 81 atoms): 14 to 28 s each on 16 vCPUs (AMD EPYC)."]}